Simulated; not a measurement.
{"material": "I4₁/amd YSi₂(001) on Pnma GaO₂H(100)", "family": "metals on semiconductors and insulators", "design": {"substrate": "GaO2H", "film": "YSi2", "fit": 1}, "method": "One abrupt interface between two stoichiometric slabs in vacuum, at 0 K, with the film strained to the substrate. Indices are on the axes of each space group's standard setting. Each crystal was relaxed beforehand in r²SCAN+rVV10 in VASP. The learned potential PET-MAD ranked its faces and endings, and with D3 chose the arrangement, and but for magnetic metals and some other magnets set the film's thinning and inner displacements and each slab's far face, which DFT holds as they are. r²SCAN+rVV10 in our DFT code (PAW, 480 eV, dipole correction) relaxed up to 6 Å on each side of the interface, and the same atoms of each slab alone, for up to three pairs of endings. The values are those of the pair with the highest work of separation less the cost of its two cuts, which is the potential's less what the bare slabs gain in DFT. Band edges are those of the unstrained bulk crystals in HSE06, plus any spin–orbit shift from r²SCAN in VASP, lined up by the atoms' potentials in each slab's middle, and followed to the interface along any field there.", "check_against_measurements": {"summary": "The barriers were compared with published measurements on 249 pairs, whatever face was measured and with a pair's two barriers related by its measured gap, and were 0.45 eV off for electrons and 0.53 for holes (root mean square), with the largest misses on wide gaps. Their differences between two substrates under one metal beat predicting none, though for electrons only narrowly without the gaps of over 5 eV, but those between two metals on one substrate didn't: they were 0.44 eV off against 0.38, though 70% of those measured at 0.2 eV or more had the right sign. The works were compared with those of 62 pairs, mostly from liquid drops on ceramics or glass and then raised by 28% (the median by which the solid metals' calculated surface energies exceed their liquids' measured surface tensions), and were 0.76 J/m² too high on average, most of all on nitrides, SiC and diamond, and their differences were worse than predicting none (1.04 against 0.54 J/m²). The dipole is unchecked. Where two metals' barriers were calculated to differ by 0.65 eV or more, the measured difference was typically a third of that, so a ranking of metals is the calculation's, and may not hold in real contacts. The 25 electron barriers that were calculated at 0.6 eV or less, with 1.5 eV or more for holes, were 0.5 eV too low on average. About a fifth of the library was added after this comparison: most of its magnets, ordered alloys and semimetals, every crystal of over 24 atoms, and those with Pr, Nd or a noble gas. Eleven electron barriers with those metals, seven of them Cr's, were then 0.77 eV off, or 0.43 without Cr on BN, which was 2.2 eV too low. Three more were stopped unfinished.", "properties": {"electron barrier": {"bar": "missed, with an error in a change of substrate of 0.63 eV, against a bar of 0.40 and 1.31 for predicting no change", "least_change_taken_as_resolved": "0.65 eV"}, "hole barrier": {"bar": "missed, with an error in a change of substrate of 0.80 eV, against a bar of 0.40 and 1.71 for predicting no change", "least_change_taken_as_resolved": "0.8 eV"}}, "failed": {"a barrier's change between two metals on one substrate": "an error of 0.44 eV, against a bar of 0.40 and 0.38 for predicting no change", "work of separation": "an error in a change of 1.04 J/m², against a bar of 0.45 and 0.54 for predicting no change"}}, "known_limit": "Against measurements of liquid metals on crystals with a gap, this method's works of separation did worse than predicting no change. They are those of ideal, clean faces, and can be many times the measured ones, above all on diamond, SiC and nitrides.", "warnings": ["Nothing tests how far the two crystals would react in time, or whether this interface could be grown. Other faces, endings or oxygen contents can give very different values."], "caution": "Some of these results are doubtful; see the notes after them.", "substrate": {"formula": "GaO2H", "space_group": "Pnma", "lattice_lengths_A": [9.763, 2.968, 4.479], "face": "(100)", "cells_in_the_ending": 1, "outer_planes_before_relaxing": "O, H at 0.3 Å, Ga at 0.8 Å, O at 1.3 Å", "on_the_relaxed_bare_face": "each element's outermost atom lies at a depth of 0.0 Å for O, 0.1 Å for H and 1.0 Å for Ga", "hse06_gap_eV": 5.52, "r2scan_rvv10_gap_without_spin_orbit_coupling_eV": 4.35, "spin_orbit_coupling_included": true, "bare_ionisation_energy_eV": 8.7, "bare_electron_affinity_eV": 3.18}, "film": {"formula": "YSi2", "space_group": "I4_1/amd", "lattice_lengths_A": [3.953, 3.953, 14.593], "face": "(001)", "cells_in_the_ending": 1, "outer_planes_before_relaxing": "Si, Y at 1.2 Å, Si at 2.4 Å", "on_the_relaxed_bare_face": "each element's outermost atom lies at a depth of 0.0 Å for Si and 1.1 Å for Y", "note": "The lattice lengths are the unstrained crystal's, and the bare levels the strained film's.", "bare_work_function_eV": 4.55}, "fit": "5 cells of YSi₂(001) on 6 of GaO₂H(100), with [120] along [010], in 79.8 Å² and 252 atoms; the film is strained by +1.4% and +0.7% in the plane and −1.4% along its normal", "values": {"electron_barrier_eV": 0.56, "hole_barrier_eV": 4.96, "work_of_separation_J_per_m2": 0.29, "shortest_distance_across_A": 2.38, "interface_dipole_eV": 0.81}, "standard_errors": {}, "definitions": {"electron_barrier_eV": "The substrate's conduction edge less the Fermi level.", "hole_barrier_eV": "The Fermi level less the substrate's valence edge.", "work_of_separation_J_per_m2": "The energy to part the interface into two relaxed slabs, with the film still strained.", "shortest_distance_across_A": "The shortest distance between an atom of the substrate and one of the film.", "interface_dipole_eV": "How far joining raises the film's levels against the substrate's, from where a common vacuum level puts them."}, "search": ["the learned potential PET-MAD, with D3's dispersion, relaxed 32 placings, and has a work of separation of 0.40 J/m² for this one", "GaO₂H ends, before relaxing and in one cell of its face, in O, H at 0.3 Å, Ga at 0.8 Å, O at 1.3 Å", "YSi₂ ends, before relaxing and in one cell of its face, in Si, Y at 1.2 Å, Si at 2.4 Å"], "other_endings": [], "bonding": "shortest distance across 2.38 Å (Y–O, the film's atom first); contacts within 1.17 times their covalent radii and 0.7 Å of both atoms' shortest: Y–O 1.3 per nm² at 2.38 Å", "structure": {"cell_A": [[8.904, 0.0, 0.0], [0.0, 8.958, 0.0], [0.0, 0.0, 48.0]], "symbols": "O H Ga O O Ga H O O H Ga O O Ga H O O H Ga O O Ga H O O H Ga O O Ga H O O H Ga O O Ga H O O H Ga O O Ga H O O H Ga O O Ga H O O H Ga O O Ga H O O H Ga O O Ga H O O H Ga O O Ga H O O H Ga O O Ga H O O H Ga O O Ga H O O H Ga O O Ga H O O H Ga O O Ga H O O H Ga O O Ga H O O H Ga O O Ga H O O H Ga O O Ga H O O H Ga O O Ga H O O H Ga O O Ga H O O H Ga O O Ga H O O H Ga O O Ga H O O H Ga O O Ga H O O H Ga O O Ga H O O H Ga O O Ga H O Si Y Si Si Y Si Si Y Si Si Y Si Si Y Si Si Y Si Si Y Si Si Y Si Si Y Si Si Y Si Si Y Si Si Y Si Si Y Si Si Y Si Si Y Si Si Y Si Si Y Si Si Y Si Si Y Si Si Y Si", "substrate_atoms": 192, "positions_from_the_learned_potential_A": [[0.74, 0.6, 7.04], [0.74, 1.56, 7.21], [2.23, 4.25, 8.04], [0.74, 3.04, 8.42], [2.22, 0.85, 9.59], [0.74, 2.0, 10.04], [2.23, 4.06, 10.57], [2.23, 3.12, 10.89], [0.74, 1.35, 12.0], [0.74, 0.41, 12.34], [2.23, 2.48, 12.85], [0.74, 3.61, 13.34], [2.23, 1.37, 14.44], [0.74, 0.24, 14.93], [2.23, 2.65, 15.43], [2.23, 3.59, 15.78], [0.74, 0.89, 16.88], [0.74, 1.83, 17.23], [2.23, 4.24, 17.73], [0.74, 3.1, 18.22], [2.23, 0.86, 19.32], [0.74, 2.0, 19.81], [2.23, 4.07, 20.32], [2.23, 3.13, 20.66], [0.74, 1.37, 21.78], [0.75, 0.42, 22.08], [2.22, 2.49, 22.59], [0.73, 3.63, 23.1], [2.22, 1.45, 24.25], [0.75, 0.25, 24.59], [2.19, 2.87, 25.33], [2.19, 3.82, 25.59], [0.74, 5.08, 7.04], [0.74, 6.04, 7.21], [2.23, 8.73, 8.04], [0.74, 7.52, 8.42], [2.22, 5.33, 9.59], [0.74, 6.48, 10.04], [2.23, 8.54, 10.57], [2.23, 7.6, 10.89], [0.74, 5.83, 12.0], [0.74, 4.89, 12.34], [2.23, 6.96, 12.85], [0.74, 8.09, 13.34], [2.23, 5.85, 14.44], [0.74, 4.72, 14.93], [2.23, 7.13, 15.43], [2.23, 8.07, 15.78], [0.74, 5.37, 16.88], [0.74, 6.31, 17.23], [2.23, 8.72, 17.73], [0.74, 7.58, 18.22], [2.23, 5.34, 19.32], [0.74, 6.48, 19.81], [2.23, 8.55, 20.32], [2.23, 7.61, 20.66], [0.75, 5.84, 21.78], [0.74, 4.89, 22.1], [2.23, 6.95, 22.61], [0.75, 8.1, 23.07], [2.22, 5.92, 24.27], [0.72, 4.73, 24.63], [2.26, 7.37, 25.41], [2.26, 8.34, 25.58], [3.71, 0.6, 7.04], [3.71, 1.56, 7.21], [5.19, 4.25, 8.04], [3.71, 3.04, 8.42], [5.19, 0.85, 9.59], [3.71, 2.0, 10.04], [5.19, 4.06, 10.57], [5.19, 3.12, 10.89], [3.71, 1.35, 12.0], [3.71, 0.41, 12.34], [5.19, 2.48, 12.85], [3.71, 3.61, 13.34], [5.19, 1.37, 14.44], [3.71, 0.24, 14.93], [5.19, 2.65, 15.43], [5.19, 3.59, 15.78], [3.71, 0.89, 16.88], [3.71, 1.83, 17.23], [5.19, 4.24, 17.73], [3.71, 3.1, 18.22], [5.19, 0.86, 19.32], [3.71, 2.0, 19.81], [5.19, 4.07, 20.32], [5.19, 3.13, 20.66], [3.71, 1.36, 21.79], [3.71, 0.41, 22.09], [5.19, 2.48, 22.61], [3.71, 3.61, 23.09], [5.19, 1.38, 24.29], [3.69, 0.24, 24.6], [5.16, 2.88, 25.43], [5.16, 3.85, 25.59], [3.71, 5.08, 7.04], [3.71, 6.04, 7.21], [5.19, 8.73, 8.04], [3.71, 7.52, 8.42], [5.19, 5.33, 9.59], [3.71, 6.48, 10.04], [5.19, 8.54, 10.57], [5.19, 7.6, 10.89], [3.71, 5.83, 12.0], [3.71, 4.89, 12.34], [5.19, 6.96, 12.85], [3.71, 8.09, 13.34], [5.19, 5.85, 14.44], [3.71, 4.72, 14.93], [5.19, 7.13, 15.43], [5.19, 8.07, 15.78], [3.71, 5.37, 16.88], [3.71, 6.31, 17.23], [5.19, 8.72, 17.73], [3.71, 7.58, 18.22], [5.19, 5.34, 19.32], [3.71, 6.48, 19.81], [5.19, 8.55, 20.32], [5.19, 7.61, 20.66], [3.71, 5.84, 21.79], [3.71, 4.89, 22.1], [5.2, 6.96, 22.59], [3.72, 8.09, 23.1], [5.19, 5.95, 24.28], [3.69, 4.71, 24.62], [5.28, 7.27, 25.29], [5.32, 8.19, 25.71], [6.68, 0.6, 7.04], [6.68, 1.56, 7.21], [8.16, 4.25, 8.04], [6.68, 3.04, 8.42], [8.16, 0.85, 9.59], [6.68, 2.0, 10.04], [8.16, 4.06, 10.57], [8.16, 3.12, 10.89], [6.68, 1.35, 12.0], [6.68, 0.41, 12.34], [8.16, 2.48, 12.85], [6.68, 3.61, 13.34], [8.16, 1.37, 14.44], [6.68, 0.24, 14.93], [8.16, 2.65, 15.43], [8.16, 3.59, 15.78], [6.68, 0.89, 16.88], [6.68, 1.83, 17.23], [8.16, 4.24, 17.73], [6.68, 3.1, 18.22], [8.16, 0.86, 19.32], [6.68, 2.0, 19.81], [8.16, 4.07, 20.32], [8.16, 3.13, 20.66], [6.67, 1.36, 21.8], [6.67, 0.41, 22.1], [8.16, 2.49, 22.61], [6.67, 3.61, 23.11], [8.18, 1.45, 24.26], [6.73, 0.25, 24.6], [8.12, 3.03, 25.75], [8.13, 4.0, 25.74], [6.68, 5.08, 7.04], [6.68, 6.04, 7.21], [8.16, 8.73, 8.04], [6.68, 7.52, 8.42], [8.16, 5.33, 9.59], [6.68, 6.48, 10.04], [8.16, 8.54, 10.57], [8.16, 7.6, 10.89], [6.68, 5.83, 12.0], [6.68, 4.89, 12.34], [8.16, 6.96, 12.85], [6.68, 8.09, 13.34], [8.16, 5.85, 14.44], [6.68, 4.72, 14.93], [8.16, 7.13, 15.43], [8.16, 8.07, 15.78], [6.68, 5.37, 16.88], [6.68, 6.31, 17.23], [8.16, 8.72, 17.73], [6.68, 7.58, 18.22], [8.16, 5.34, 19.32], [6.68, 6.48, 19.81], [8.16, 8.55, 20.32], [8.16, 7.61, 20.66], [6.67, 5.83, 21.78], [6.67, 4.89, 22.09], [8.17, 6.96, 22.59], [6.68, 8.09, 23.08], [8.15, 5.92, 24.23], [6.66, 4.72, 24.63], [8.18, 7.34, 25.27], [8.19, 8.29, 25.56], [1.41, 8.08, 40.96], [4.08, 7.19, 39.88], [1.41, 8.08, 38.68], [2.3, 6.29, 37.46], [3.18, 0.02, 36.27], [2.29, 6.29, 35.16], [4.07, 7.19, 33.93], [1.4, 8.08, 32.8], [4.13, 7.2, 31.65], [3.29, 0.03, 30.42], [2.32, 6.28, 29.31], [1.48, 3.61, 28.16], [3.19, 4.5, 40.96], [5.86, 3.6, 39.88], [3.19, 4.5, 38.68], [4.08, 2.7, 37.46], [4.96, 5.39, 36.27], [4.07, 2.71, 35.16], [5.85, 3.6, 33.93], [3.19, 4.49, 32.8], [5.87, 3.62, 31.61], [5.09, 5.48, 30.38], [4.07, 2.68, 29.25], [3.0, 0.02, 28.14], [6.75, 6.29, 40.96], [0.52, 5.39, 39.88], [6.75, 6.29, 38.68], [7.64, 4.49, 37.46], [8.53, 7.18, 36.27], [7.64, 4.5, 35.16], [0.51, 5.39, 33.93], [6.75, 6.28, 32.85], [0.49, 5.4, 31.65], [8.42, 7.15, 30.43], [7.7, 4.51, 29.05], [6.74, 1.86, 28.12], [8.53, 2.71, 40.96], [2.3, 1.81, 39.88], [8.54, 2.7, 38.68], [0.51, 0.91, 37.46], [1.4, 3.6, 36.27], [0.51, 0.91, 35.16], [2.29, 1.81, 33.93], [8.52, 2.71, 32.81], [2.3, 1.78, 31.65], [1.41, 3.6, 30.46], [0.47, 0.94, 29.32], [8.62, 7.23, 28.16], [4.97, 0.91, 40.96], [7.64, 0.02, 39.88], [4.97, 0.91, 38.68], [5.86, 8.08, 37.46], [6.75, 1.81, 36.27], [5.86, 8.08, 35.16], [7.63, 0.02, 33.93], [4.96, 0.92, 32.85], [7.57, 8.95, 31.65], [6.68, 1.76, 30.4], [5.76, 8.08, 27.98], [4.92, 5.28, 28.11]], "relaxed_positions_A": [[0.74, 0.6, 7.04], [0.74, 1.56, 7.21], [2.23, 4.25, 8.04], [0.74, 3.04, 8.42], [2.22, 0.85, 9.59], [0.74, 2.0, 10.04], [2.23, 4.06, 10.57], [2.23, 3.12, 10.89], [0.74, 1.35, 12.0], [0.74, 0.41, 12.34], [2.23, 2.48, 12.85], [0.74, 3.61, 13.34], [2.23, 1.37, 14.44], [0.74, 0.24, 14.93], [2.23, 2.65, 15.43], [2.23, 3.59, 15.78], [0.74, 0.89, 16.88], [0.74, 1.83, 17.23], [2.23, 4.24, 17.73], [0.74, 3.1, 18.22], [2.23, 0.86, 19.32], [0.74, 2.0, 19.81], [2.23, 4.07, 20.32], [2.23, 3.13, 20.66], [0.75, 1.36, 21.75], [0.75, 0.41, 22.06], [2.22, 2.48, 22.62], [0.74, 3.63, 23.08], [2.23, 1.42, 24.23], [0.75, 0.22, 24.59], [2.23, 2.84, 25.37], [2.23, 3.81, 25.54], [0.74, 5.08, 7.04], [0.74, 6.04, 7.21], [2.23, 8.73, 8.04], [0.74, 7.52, 8.42], [2.22, 5.33, 9.59], [0.74, 6.48, 10.04], [2.23, 8.54, 10.57], [2.23, 7.6, 10.89], [0.74, 5.83, 12.0], [0.74, 4.89, 12.34], [2.23, 6.96, 12.85], [0.74, 8.09, 13.34], [2.23, 5.85, 14.44], [0.74, 4.72, 14.93], [2.23, 7.13, 15.43], [2.23, 8.07, 15.78], [0.74, 5.37, 16.88], [0.74, 6.31, 17.23], [2.23, 8.72, 17.73], [0.74, 7.58, 18.22], [2.23, 5.34, 19.32], [0.74, 6.48, 19.81], [2.23, 8.55, 20.32], [2.23, 7.61, 20.66], [0.75, 5.83, 21.75], [0.75, 4.89, 22.08], [2.23, 6.95, 22.62], [0.75, 8.09, 23.04], [2.23, 5.89, 24.23], [0.74, 4.7, 24.64], [2.23, 7.31, 25.34], [2.23, 8.28, 25.53], [3.71, 0.6, 7.04], [3.71, 1.56, 7.21], [5.19, 4.25, 8.04], [3.71, 3.04, 8.42], [5.19, 0.85, 9.59], [3.71, 2.0, 10.04], [5.19, 4.06, 10.57], [5.19, 3.12, 10.89], [3.71, 1.35, 12.0], [3.71, 0.41, 12.34], [5.19, 2.48, 12.85], [3.71, 3.61, 13.34], [5.19, 1.37, 14.44], [3.71, 0.24, 14.93], [5.19, 2.65, 15.43], [5.19, 3.59, 15.78], [3.71, 0.89, 16.88], [3.71, 1.83, 17.23], [5.19, 4.24, 17.73], [3.71, 3.1, 18.22], [5.19, 0.86, 19.32], [3.71, 2.0, 19.81], [5.19, 4.07, 20.32], [5.19, 3.13, 20.66], [3.71, 1.35, 21.77], [3.72, 0.41, 22.08], [5.19, 2.46, 22.63], [3.72, 3.61, 23.06], [5.19, 1.34, 24.26], [3.7, 0.2, 24.63], [5.18, 2.84, 25.46], [5.18, 3.81, 25.56], [3.71, 5.08, 7.04], [3.71, 6.04, 7.21], [5.19, 8.73, 8.04], [3.71, 7.52, 8.42], [5.19, 5.33, 9.59], [3.71, 6.48, 10.04], [5.19, 8.54, 10.57], [5.19, 7.6, 10.89], [3.71, 5.83, 12.0], [3.71, 4.89, 12.34], [5.19, 6.96, 12.85], [3.71, 8.09, 13.34], [5.19, 5.85, 14.44], [3.71, 4.72, 14.93], [5.19, 7.13, 15.43], [5.19, 8.07, 15.78], [3.71, 5.37, 16.88], [3.71, 6.31, 17.23], [5.19, 8.72, 17.73], [3.71, 7.58, 18.22], [5.19, 5.34, 19.32], [3.71, 6.48, 19.81], [5.19, 8.55, 20.32], [5.19, 7.61, 20.66], [3.71, 5.83, 21.77], [3.72, 4.88, 22.08], [5.2, 6.94, 22.61], [3.73, 8.08, 23.08], [5.19, 5.92, 24.26], [3.71, 4.68, 24.63], [5.27, 7.28, 25.33], [5.29, 8.21, 25.7], [6.68, 0.6, 7.04], [6.68, 1.56, 7.21], [8.16, 4.25, 8.04], [6.68, 3.04, 8.42], [8.16, 0.85, 9.59], [6.68, 2.0, 10.04], [8.16, 4.06, 10.57], [8.16, 3.12, 10.89], [6.68, 1.35, 12.0], [6.68, 0.41, 12.34], [8.16, 2.48, 12.85], [6.68, 3.61, 13.34], [8.16, 1.37, 14.44], [6.68, 0.24, 14.93], [8.16, 2.65, 15.43], [8.16, 3.59, 15.78], [6.68, 0.89, 16.88], [6.68, 1.83, 17.23], [8.16, 4.24, 17.73], [6.68, 3.1, 18.22], [8.16, 0.86, 19.32], [6.68, 2.0, 19.81], [8.16, 4.07, 20.32], [8.16, 3.13, 20.66], [6.67, 1.36, 21.76], [6.67, 0.41, 22.07], [8.17, 2.49, 22.63], [6.67, 3.6, 23.1], [8.18, 1.4, 24.19], [6.73, 0.23, 24.6], [8.14, 3.24, 26.24], [8.15, 4.06, 25.73], [6.68, 5.08, 7.04], [6.68, 6.04, 7.21], [8.16, 8.73, 8.04], [6.68, 7.52, 8.42], [8.16, 5.33, 9.59], [6.68, 6.48, 10.04], [8.16, 8.54, 10.57], [8.16, 7.6, 10.89], [6.68, 5.83, 12.0], [6.68, 4.89, 12.34], [8.16, 6.96, 12.85], [6.68, 8.09, 13.34], [8.16, 5.85, 14.44], [6.68, 4.72, 14.93], [8.16, 7.13, 15.43], [8.16, 8.07, 15.78], [6.68, 5.37, 16.88], [6.68, 6.31, 17.23], [8.16, 8.72, 17.73], [6.68, 7.58, 18.22], [8.16, 5.34, 19.32], [6.68, 6.48, 19.81], [8.16, 8.55, 20.32], [8.16, 7.61, 20.66], [6.67, 5.82, 21.76], [6.68, 4.88, 22.08], [8.17, 6.95, 22.6], [6.68, 8.08, 23.07], [8.16, 5.87, 24.18], [6.67, 4.69, 24.65], [8.18, 7.34, 25.34], [8.18, 8.3, 25.54], [1.35, 8.13, 40.99], [4.03, 7.23, 39.91], [1.36, 8.13, 38.71], [2.24, 6.33, 37.49], [3.13, 0.06, 36.3], [2.24, 6.34, 35.19], [4.02, 7.23, 33.97], [1.35, 8.13, 32.89], [4.08, 7.25, 31.7], [3.26, 0.08, 30.48], [2.23, 6.35, 29.39], [1.37, 3.65, 28.31], [3.13, 4.55, 40.99], [5.81, 3.65, 39.91], [3.14, 4.55, 38.71], [4.02, 2.75, 37.49], [4.91, 5.44, 36.3], [4.02, 2.75, 35.19], [5.8, 3.65, 33.97], [3.13, 4.53, 32.88], [5.81, 3.66, 31.68], [4.99, 5.51, 30.48], [4.0, 2.77, 29.37], [2.97, 0.11, 28.24], [6.69, 6.34, 40.99], [0.46, 5.44, 39.91], [6.7, 6.34, 38.71], [7.58, 4.54, 37.49], [8.47, 7.23, 36.3], [7.58, 4.55, 35.19], [0.46, 5.44, 33.97], [6.69, 6.33, 32.88], [0.46, 5.48, 31.69], [8.35, 7.22, 30.51], [7.6, 4.54, 29.31], [6.71, 1.92, 28.19], [8.48, 2.75, 40.99], [2.25, 1.86, 39.91], [8.48, 2.75, 38.71], [0.46, 0.96, 37.49], [1.35, 3.65, 36.3], [0.46, 0.96, 35.19], [2.24, 1.86, 33.97], [8.47, 2.77, 32.88], [2.24, 1.81, 31.69], [1.34, 3.64, 30.56], [0.44, 0.96, 29.41], [8.54, 7.22, 28.26], [4.91, 0.96, 40.99], [7.59, 0.07, 39.91], [4.92, 0.96, 38.71], [5.8, 8.13, 37.49], [6.69, 1.86, 36.3], [5.8, 8.13, 35.19], [7.58, 0.07, 33.97], [4.91, 0.98, 32.87], [7.51, 9.01, 31.7], [6.63, 1.82, 30.46], [5.72, 8.14, 28.04], [4.85, 5.37, 28.21]], "largest_force_eV_per_A": 0.193}, "notes_on_the_results": {"warnings": ["The joined cell has rearranged, moving an atom of H in GaO₂H by 1.2 Å, and another search could end elsewhere."]}, "run_times": ["structure search with the learned potential PET-MAD and D3 (252 atoms): 937 s on 16 vCPUs (Intel Xeon).", "r²SCAN+rVV10 potentials and edges of a bulk crystal in our DFT code (16 atoms): 7 s on 16 vCPUs (Intel Xeon).", "HSE06 band edges of a bulk crystal in our DFT code (16 atoms): 7 s on 16 vCPUs (AMD EPYC).", "r²SCAN+rVV10 relaxation of a slab in our DFT code, 3 runs (60 to 252 atoms): 63 to 702 s each on 16 vCPUs (AMD EPYC, Intel Xeon).", "r²SCAN+rVV10 single point of a slab in our DFT code (252 atoms): 367 s on 60 vCPUs (Intel Xeon).", "r²SCAN+rVV10 single point of a slab in our DFT code, 2 runs (60 to 192 atoms): 18 to 150 s each on 16 vCPUs (AMD EPYC)."]}